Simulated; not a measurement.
{"formula": "RbNaGeO3", "space_group": "Pna2_1", "property": "orbital make-up of the electronic states", "method": {"name": "r²SCAN, with Löwdin's projections of the states", "program": "our DFT code", "known_error": "In our tests on 61 crystals, our DFT code and VASP agreed within 0.05 eV on a centre and 1 point on a share nine times in ten, but another choice of orbitals often changes a share by 10 to 60% of itself, and typically moves a centre by 0.1 eV, or by 0.3 for an early metal's d and 0.7 for a metal's p."}, "notes": ["Our DFT code projects the states on free atoms' orbitals, made orthogonal by Löwdin's method, and our own script averages over energy, so counts and shares are approximate.", "A shell's centre is the mean energy of the middle 80% of its filled states, over all its element's atoms, and its marks are the means around their 10% and 90% points. Its count includes its share of the bonds, so a formally empty shell has one too.", "What a shell has below the lowest energy that is counted, as in the 2s bands of N, O and F, is left out, so its count can be short.", "Energies are from the valence-band top, and states are counted down to −12 eV, or −17 for Rb 4p and Ge 4s. A shell may have gaps between its marks, so its centre is a mean and needn't be a level. Weight in a distant band can pull a mark far out, and the centre too.", "The shares of the highest filled and the lowest empty state are means over any states that are degenerate with them. Those within 0.3 eV can differ, since a flatter band nearby can outweigh that state.", "These states are calculated without spin–orbit coupling, which would split Rb 4p.", "The remaining notes are on the crystal's structure and ground state.", "The gap in r²SCAN is typically 20 to 30% too narrow, by our tests."], "caution": "Some of these results are doubtful; see the notes after them.", "values": {"filled_shells": {"Rb 4p": {"electrons_per_atom": 6.0, "centre_eV": -9.12, "lower_mark_eV": -9.4, "upper_mark_eV": -8.8}, "Ge 4s": {"electrons_per_atom": 0.6, "centre_eV": -6.57, "lower_mark_eV": -10.2, "upper_mark_eV": -4.1}, "Ge 4p": {"electrons_per_atom": 1.0, "centre_eV": -3.45, "lower_mark_eV": -6.3, "upper_mark_eV": -1.4}, "O 2p": {"electrons_per_atom": 5.1, "centre_eV": -1.67, "lower_mark_eV": -4.9, "upper_mark_eV": -0.3}}, "shares_within_0.3_eV_of_the_valence_band_top_percent": {"O 2p": 97, "Ge 4p": 1, "the rest": 3}, "shares_within_0.3_eV_of_the_conduction_band_bottom_percent": {"O 2p": 12, "Ge 4s": 12, "the rest": 76}, "shares_of_the_highest_filled_state_percent": {"O 2p": 97, "Ge 4p": 1, "the rest": 2}, "shares_of_the_lowest_empty_state_percent": {"Ge 4s": 11, "O 2p": 9, "the rest": 79}}, "structure": {"cell": {"a": 7.113, "b": 10.776, "c": 4.804}, "sites": [["Rb", "4a", 0.1207, 0.2312, 0], ["Na", "4a", 0.1253, 0.9208, 0.0129], ["Ge", "4a", 0.1232, 0.5545, 0.974], ["O", "4a", 0.0811, 0.5263, 0.6051], ["O", "4a", 0.1159, 0.7116, 0.0261], ["O", "4a", 0.1684, 0.9763, 0.5391]], "relaxed_in": "r²SCAN", "starting_structure": "a guess, made by putting other elements into another crystal's structure, and relaxing or resizing it with learned potentials"}, "ground_state": {"method": "r²SCAN", "program": "our DFT code", "energy_above_hull_meV_per_atom": 0, "magnetic_order": "none"}, "notes_on_the_results": {"notes": ["The highest energy at which Rb 4p holds most of the states is −8.65 eV, and the next band begins 0.90 eV above that.", "The rest of the states lies in shells that aren't named, such as most elements' outer s, or in no orbital, as between the atoms. At the conduction-band bottom it is so large that the named shells are a poor description. Most metals' empty p shells aren't projected on, so their neighbours' counts and shares take in part of that weight."]}, "run_times": {"this_property": ["Our DFT code, r²SCAN single point with density of states (24 atoms, 60 k-points, 576-point k-mesh for the density of states): 2.1 min on 16 vCPUs (Intel Xeon)."]}}